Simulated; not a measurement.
{"material": "Fm-3m Al(100) on Fd-3m CoCr₂O₄(110)", "family": "metals on semiconductors and insulators", "design": {"substrate": "CoCr2O4", "film": "Al", "fit": 1}, "method": "One abrupt interface between two stoichiometric slabs in vacuum, at 0 K, with the film strained to the substrate. Indices are on the axes of each space group's standard setting. Each crystal was relaxed beforehand in r²SCAN+rVV10 in VASP. The learned potential PET-MAD ranked its faces and endings, and with D3 chose the arrangement, and but for magnetic metals and some other magnets set the film's thinning and inner displacements and each slab's far face, which DFT holds as they are. r²SCAN+rVV10 in our DFT code (PAW, 480 eV, dipole correction) relaxed up to 6 Å on each side of the interface, and the same atoms of each slab alone, for up to three pairs of endings. The values are those of the pair with the highest work of separation less the cost of its two cuts, which is the potential's less what the bare slabs gain in DFT. Band edges are those of the unstrained bulk crystals in HSE06, plus any spin–orbit shift from r²SCAN in VASP, lined up by the atoms' potentials in each slab's middle, and followed to the interface along any field there.", "check_against_measurements": {"summary": "The barriers were compared with published measurements on 249 pairs, whatever face was measured and with a pair's two barriers related by its measured gap, and were 0.45 eV off for electrons and 0.53 for holes (root mean square), with the largest misses on wide gaps. Their differences between two substrates under one metal beat predicting none, though for electrons only narrowly without the gaps of over 5 eV, but those between two metals on one substrate didn't: they were 0.44 eV off against 0.38, though 70% of those measured at 0.2 eV or more had the right sign. The works were compared with those of 62 pairs, mostly from liquid drops on ceramics or glass and then raised by 28% (the median by which the solid metals' calculated surface energies exceed their liquids' measured surface tensions), and were 0.76 J/m² too high on average, most of all on nitrides, SiC and diamond, and their differences were worse than predicting none (1.04 against 0.54 J/m²). The dipole is unchecked. Where two metals' barriers were calculated to differ by 0.65 eV or more, the measured difference was typically a third of that, so a ranking of metals is the calculation's, and may not hold in real contacts. The 25 electron barriers that were calculated at 0.6 eV or less, with 1.5 eV or more for holes, were 0.5 eV too low on average. About a fifth of the library was added after this comparison: most of its magnets, ordered alloys and semimetals, every crystal of over 24 atoms, and those with Pr, Nd or a noble gas. Eleven electron barriers with those metals, seven of them Cr's, were then 0.77 eV off, or 0.43 without Cr on BN, which was 2.2 eV too low. Three more were stopped unfinished.", "properties": {"electron barrier": {"bar": "missed, with an error in a change of substrate of 0.63 eV, against a bar of 0.40 and 1.31 for predicting no change", "least_change_taken_as_resolved": "0.65 eV"}, "hole barrier": {"bar": "missed, with an error in a change of substrate of 0.80 eV, against a bar of 0.40 and 1.71 for predicting no change", "least_change_taken_as_resolved": "0.8 eV"}}, "failed": {"a barrier's change between two metals on one substrate": "an error of 0.44 eV, against a bar of 0.40 and 0.38 for predicting no change", "work of separation": "an error in a change of 1.04 J/m², against a bar of 0.45 and 0.54 for predicting no change"}}, "warnings": ["HSE06 can miss a magnet's gap by over 1 eV. It makes those of iron(III)'s and chromium(III)'s oxides too wide, and those of manganese(II)'s compounds too narrow.", "Nothing tests how far the two crystals would react in time, or whether this interface could be grown. Other faces, endings or oxygen contents can give very different values."], "caution": "Some of these results are doubtful; see the notes after them.", "substrate": {"formula": "CoCr2O4", "space_group": "Fd-3m", "lattice_lengths_A": [8.302, 8.302, 8.302], "face": "(110)", "cells_in_the_ending": 1, "outer_planes_before_relaxing": "CrO₂, Co₂Cr₂O₄ at 1.6 Å, Cr₂O₄ at 3.1 Å (the cut goes through a plane of Cr₂O₄, and leaves it partly filled, with CrO₂)", "on_the_relaxed_bare_face": "each element's outermost atom lies at a depth of 0.0 Å for O, 0.2 Å for Cr and 1.4 Å for Co", "hse06_gap_eV": 3.85, "r2scan_rvv10_gap_without_spin_orbit_coupling_eV": 1.65, "spin_orbit_coupling_included": false, "bare_ionisation_energy_eV": 6.66, "bare_electron_affinity_eV": 2.81}, "film": {"formula": "Al", "space_group": "Fm-3m", "lattice_lengths_A": [3.978, 3.978, 3.978], "face": "(100)", "cells_in_the_ending": 1, "outer_planes_before_relaxing": "Al, Al at 2.0 Å", "note": "The lattice lengths are the unstrained crystal's, and the bare levels the strained film's.", "bare_work_function_eV": 4.36}, "fit": "6 cells of Al(100) on 1 of CoCr₂O₄(110), with [011] along [1-10], in 48.7 Å² and 134 atoms; the film is strained by +4.4% and −1.6% in the plane and −1.3% along its normal", "values": {"electron_barrier_eV": 1.56, "hole_barrier_eV": 2.3, "work_of_separation_J_per_m2": 2.22, "shortest_distance_across_A": 1.77, "interface_dipole_eV": -0.01}, "standard_errors": {}, "definitions": {"electron_barrier_eV": "The substrate's conduction edge less the Fermi level.", "hole_barrier_eV": "The Fermi level less the substrate's valence edge.", "work_of_separation_J_per_m2": "The energy to part the interface into two relaxed slabs, with the film still strained.", "shortest_distance_across_A": "The shortest distance between an atom of the substrate and one of the film.", "interface_dipole_eV": "How far joining raises the film's levels against the substrate's, from where a common vacuum level puts them."}, "search": ["the learned potential PET-MAD, with D3's dispersion, relaxed 32 placings, and has a work of separation of 2.28 J/m² for this one", "CoCr₂O₄ ends, before relaxing and in one cell of its face, in CrO₂, Co₂Cr₂O₄ at 1.6 Å, Cr₂O₄ at 3.1 Å (the cut goes through a plane of Cr₂O₄, and leaves it partly filled, with CrO₂)", "the potential has no spin, and was given Zn in place of Co and Ga in place of Cr"], "other_endings": [], "bonding": "shortest distance across 1.77 Å (Al–O, the film's atom first); contacts within 1.17 times their covalent radii and 0.7 Å of both atoms' shortest: Al–O 12.3 per nm² at 1.77–1.87 Å, Al–Cr 2.1 per nm² at 2.44 Å, Al–Co 2.1 per nm² at 2.52 Å", "magnetism": ["bulk CoCr₂O₄ is ferrimagnetic, with 2.6 µB on Co (opposed) and 2.8 µB on Cr and 3.0 µB for each formula unit, which came lowest from 7 collinear starts in VASP's r²SCAN before it was relaxed, by 5 meV for each magnetic atom; longer and non-collinear orders weren't tried, and the real crystal's may differ", "in our DFT code's spheres, which differ from VASP's, its magnetic atoms nearest the interface have 2.0 µB on Co and 2.7 µB on Cr, against 2.3 µB on Co and 2.1 µB on Cr at the bare face; inside the slab they have 2.4 µB on Cr and 2.4 µB on Co", "with spins started as in the bulk, the joined cell has 44.2 µB, and its parts 42.0"], "moments_of_the_structures_atoms_bohr_magnetons": [-0.11, 2.1, 0.07, -2.38, -2.25, 2.28, 2.28, -0.05, -0.04, -0.05, -0.04, -0.06, -0.01, 2.33, 2.37, -0.01, -0.05, -2.36, -2.37, 2.38, 2.38, -0.04, -0.03, -0.04, -0.03, -0.03, -0.03, 2.41, 2.4, -0.03, -0.03, -2.38, -2.38, 2.41, 2.41, -0.03, -0.03, -0.03, -0.03, -0.03, -0.03, 2.41, 2.41, -0.03, -0.03, -2.38, -2.38, 2.41, 2.41, -0.03, -0.03, -0.03, -0.03, -0.03, -0.03, 2.41, 2.41, -0.03, -0.03, -2.38, -2.38, 2.41, 2.41, -0.03, -0.03, -0.03, -0.03, -0.03, -0.03, 2.42, 2.37, -0.04, -0.03, -2.37, -2.38, 2.41, 2.41, -0.04, -0.02, -0.04, -0.02, -0.0, -0.01, 2.34, 2.41, -0.03, -0.03, -2.16, -1.95, 2.43, 2.43, -0.02, -0.02, -0.02, -0.02, 0.03, 2.74, -0.01, -0.0, 0.0, 0.0, 0.0, 0.01, 0.01, 0.0, 0.0, 0.0, 0.0, 0.0, -0.03, 0.0, 0.0, 0.0, 0.0, -0.0, -0.0, -0.0, 0.0, 0.0, 0.01, 0.01, -0.01, 0.0, 0.0, 0.0, 0.0, 0.0, 0.0, 0.0, 0.0, 0.0, 0.0, -0.0, -0.0], "structure": {"cell_A": [[5.871, 0.0, 0.0], [0.0, 8.302, 0.0], [0.0, 0.0, 46.08]], "symbols": "O Cr O Co Co Cr Cr O O O O O O Cr Cr O O Co Co Cr Cr O O O O O O Cr Cr O O Co Co Cr Cr O O O O O O Cr Cr O O Co Co Cr Cr O O O O O O Cr Cr O O Co Co Cr Cr O O O O O O Cr Cr O O Co Co Cr Cr O O O O O O Cr Cr O O Co Co Cr Cr O O O O O Cr O Al Al Al Al Al Al Al Al Al Al Al Al Al Al Al Al Al Al Al Al Al Al Al Al Al Al Al Al Al Al Al Al Al Al Al Al", "substrate_atoms": 98, "positions_from_the_learned_potential_A": [[2.95, 0.71, 7.03], [2.94, 7.32, 7.46], [2.94, 5.43, 7.42], [2.94, 2.01, 8.43], [5.87, 8.1, 9.05], [1.6, 5.07, 8.82], [4.27, 5.06, 8.83], [4.33, 7.07, 8.79], [4.45, 3.24, 8.75], [1.55, 7.08, 8.79], [1.42, 3.24, 8.75], [2.93, 5.31, 10.19], [0.0, 5.11, 9.93], [0.0, 3.06, 10.01], [2.93, 7.27, 10.28], [2.94, 0.91, 10.31], [0.0, 1.13, 10.33], [5.87, 6.18, 11.64], [2.94, 4.06, 11.72], [4.39, 1.07, 11.67], [1.48, 1.07, 11.67], [1.31, 3.02, 11.65], [1.57, 7.36, 11.68], [4.56, 3.02, 11.65], [4.3, 7.36, 11.68], [0.0, 1.13, 13.0], [2.94, 0.95, 13.0], [2.94, 7.26, 13.13], [0.0, 3.11, 13.13], [0.0, 5.1, 13.26], [2.94, 5.28, 13.26], [2.94, 2.08, 14.6], [0.0, 0.0, 14.6], [1.47, 5.19, 14.6], [4.4, 5.19, 14.6], [4.27, 7.17, 14.6], [4.53, 3.2, 14.6], [1.6, 7.17, 14.6], [1.34, 3.2, 14.6], [2.94, 5.28, 15.94], [0.0, 5.1, 15.94], [0.0, 3.11, 16.07], [2.94, 7.26, 16.07], [2.94, 0.95, 16.2], [0.0, 1.13, 16.2], [0.0, 6.23, 17.53], [2.94, 4.15, 17.53], [4.4, 1.04, 17.53], [1.47, 1.04, 17.53], [1.34, 3.02, 17.53], [1.6, 7.36, 17.53], [4.53, 3.02, 17.53], [4.27, 7.36, 17.53], [0.0, 1.13, 18.87], [2.94, 0.95, 18.87], [2.94, 7.26, 19.0], [0.0, 3.11, 19.0], [0.0, 5.1, 19.13], [2.94, 5.28, 19.13], [2.94, 2.08, 20.47], [0.0, 0.0, 20.47], [1.47, 5.19, 20.47], [4.4, 5.19, 20.47], [4.27, 7.17, 20.47], [4.53, 3.2, 20.47], [1.6, 7.17, 20.47], [1.34, 3.2, 20.47], [2.94, 5.28, 21.81], [0.0, 5.1, 21.81], [0.0, 3.11, 21.94], [2.94, 7.26, 21.94], [2.94, 0.95, 22.07], [0.0, 1.13, 22.07], [5.87, 6.22, 23.37], [2.94, 4.16, 23.39], [4.41, 1.04, 23.38], [1.46, 1.04, 23.38], [1.33, 3.01, 23.47], [1.59, 7.36, 23.39], [4.54, 3.01, 23.48], [4.28, 7.36, 23.39], [0.0, 1.15, 24.82], [2.94, 0.91, 24.71], [2.93, 7.2, 24.77], [0.01, 3.09, 24.95], [5.87, 5.06, 25.01], [2.93, 5.25, 25.07], [2.94, 2.26, 25.99], [0.0, 0.14, 26.54], [1.36, 5.26, 26.4], [4.48, 5.25, 26.36], [4.3, 7.22, 26.22], [4.52, 3.27, 26.48], [1.58, 7.22, 26.23], [1.36, 3.26, 26.46], [2.95, 5.43, 27.66], [2.95, 7.43, 27.55], [2.94, 2.15, 28.21], [1.48, 6.9, 39.05], [0.02, 8.28, 37.04], [1.49, 6.9, 35.05], [0.02, 8.26, 33.1], [1.44, 6.92, 30.98], [0.01, 0.36, 29.13], [1.48, 4.13, 39.05], [0.02, 5.51, 37.04], [1.49, 4.13, 35.05], [0.02, 5.53, 33.01], [1.41, 4.06, 31.08], [0.02, 5.35, 28.96], [1.48, 1.36, 39.05], [0.02, 2.75, 37.04], [1.49, 1.37, 35.05], [0.02, 2.78, 33.17], [1.4, 1.4, 31.24], [4.6, 2.88, 28.34], [4.42, 6.9, 39.05], [2.95, 8.28, 37.04], [4.42, 6.9, 35.05], [2.95, 8.26, 33.04], [4.47, 6.92, 30.98], [2.94, 0.66, 29.34], [4.42, 4.13, 39.05], [2.95, 5.51, 37.04], [4.42, 4.13, 35.05], [2.95, 5.51, 32.98], [4.49, 4.05, 31.09], [2.96, 5.31, 29.44], [4.42, 1.36, 39.05], [2.95, 2.75, 37.04], [4.42, 1.37, 35.05], [2.95, 2.76, 33.1], [4.5, 1.4, 31.24], [1.27, 2.88, 28.32]], "relaxed_positions_A": [[2.95, 0.71, 7.03], [2.94, 7.32, 7.46], [2.94, 5.43, 7.42], [2.94, 2.01, 8.43], [5.87, 8.1, 9.05], [1.6, 5.07, 8.82], [4.27, 5.06, 8.83], [4.33, 7.07, 8.79], [4.45, 3.24, 8.75], [1.55, 7.08, 8.79], [1.42, 3.24, 8.75], [2.93, 5.31, 10.19], [0.0, 5.11, 9.93], [0.0, 3.06, 10.01], [2.93, 7.27, 10.28], [2.94, 0.91, 10.31], [0.0, 1.13, 10.33], [5.87, 6.18, 11.64], [2.94, 4.06, 11.72], [4.39, 1.07, 11.67], [1.48, 1.07, 11.67], [1.31, 3.02, 11.65], [1.57, 7.36, 11.68], [4.56, 3.02, 11.65], [4.3, 7.36, 11.68], [0.0, 1.13, 13.0], [2.94, 0.95, 13.0], [2.94, 7.26, 13.13], [0.0, 3.11, 13.13], [0.0, 5.1, 13.26], [2.94, 5.28, 13.26], [2.94, 2.08, 14.6], [0.0, 0.0, 14.6], [1.47, 5.19, 14.6], [4.4, 5.19, 14.6], [4.27, 7.17, 14.6], [4.53, 3.2, 14.6], [1.6, 7.17, 14.6], [1.34, 3.2, 14.6], [2.94, 5.28, 15.94], [0.0, 5.1, 15.94], [0.0, 3.11, 16.07], [2.94, 7.26, 16.07], [2.94, 0.95, 16.2], [0.0, 1.13, 16.2], [0.0, 6.23, 17.53], [2.94, 4.15, 17.53], [4.4, 1.04, 17.53], [1.47, 1.04, 17.53], [1.34, 3.02, 17.53], [1.6, 7.36, 17.53], [4.53, 3.02, 17.53], [4.27, 7.36, 17.53], [0.0, 1.13, 18.87], [2.94, 0.95, 18.87], [2.94, 7.26, 19.0], [0.0, 3.11, 19.0], [0.0, 5.1, 19.13], [2.94, 5.28, 19.13], [2.94, 2.08, 20.47], [0.0, 0.0, 20.47], [1.47, 5.19, 20.47], [4.4, 5.19, 20.47], [4.27, 7.17, 20.47], [4.53, 3.2, 20.47], [1.6, 7.17, 20.47], [1.34, 3.2, 20.47], [2.94, 5.28, 21.81], [0.0, 5.1, 21.81], [0.0, 3.11, 21.94], [2.94, 7.26, 21.94], [2.94, 0.95, 22.07], [0.0, 1.13, 22.07], [5.87, 6.21, 23.41], [2.94, 4.1, 23.4], [4.42, 1.04, 23.41], [1.45, 1.04, 23.41], [1.31, 3.01, 23.45], [1.57, 7.36, 23.34], [4.56, 3.01, 23.45], [4.3, 7.36, 23.34], [0.0, 1.13, 24.79], [2.94, 0.92, 24.7], [2.93, 7.22, 24.73], [0.0, 3.08, 24.98], [5.87, 5.07, 25.03], [2.93, 5.26, 24.98], [2.94, 1.88, 26.32], [-0.0, -0.06, 26.51], [1.44, 5.26, 26.31], [4.42, 5.26, 26.3], [4.32, 7.19, 26.1], [4.49, 3.26, 26.44], [1.55, 7.19, 26.09], [1.39, 3.26, 26.44], [2.94, 5.52, 27.62], [2.93, 7.65, 27.42], [2.94, 2.48, 28.33], [1.47, 7.15, 39.07], [0.01, 8.54, 37.06], [1.48, 7.16, 35.07], [0.01, 8.52, 33.14], [1.43, 7.21, 30.99], [0.01, 0.47, 28.97], [1.47, 4.38, 39.07], [0.01, 5.77, 37.06], [1.48, 4.39, 35.07], [0.01, 5.79, 33.05], [1.42, 4.33, 31.05], [0.01, 5.58, 28.99], [1.47, 1.62, 39.07], [0.01, 3.0, 37.06], [1.48, 1.62, 35.07], [0.01, 3.02, 33.19], [1.4, 1.65, 31.24], [4.62, 3.1, 28.27], [4.41, 7.15, 39.07], [2.94, 8.54, 37.06], [4.41, 7.16, 35.07], [2.94, 8.52, 33.1], [4.46, 7.21, 31.0], [2.94, 0.88, 29.32], [4.41, 4.38, 39.07], [2.94, 5.77, 37.06], [4.41, 4.39, 35.07], [2.94, 5.77, 33.03], [4.46, 4.33, 31.06], [2.95, 5.68, 29.39], [4.41, 1.62, 39.07], [2.94, 3.0, 37.06], [4.41, 1.62, 35.07], [2.94, 3.0, 33.14], [4.49, 1.65, 31.24], [1.26, 3.1, 28.27]], "largest_force_eV_per_A": 0.052}, "notes_on_the_results": {"known_limit": "Against measurements of liquid metals on crystals with a gap, this method's works of separation did worse than predicting no change. They are those of ideal, clean faces, and can be many times the measured ones, above all on diamond, SiC and nitrides. Our DFT code often warns that a k-mesh, which is shifted off Γ, lacks the crystal's symmetry. For 107 bulk crystals with that warning, the HSE06 gaps were within 0.1 eV of VASP's. Its effect on the slabs is untested. ", "warnings": ["Alone, the slab of CoCr₂O₄ has states deep in its gap, as a face that isn't fully reconstructed does. Its bare levels, the dipole and the work may therefore be far from a real surface's, and so may the line-up where the crystals hardly bond.", "The joined cell has rearranged, moving an atom of O in CoCr₂O₄ by 1.6 Å and an atom of Al in Al by 1.9 Å, and another search could end elsewhere.", "The crystals have begun to react or mix, and the values include that. These atoms have lost at least half of their shortest bonds to their own crystal, and are bonded to the other: 1 O of CoCr₂O₄ (from Cr to Al)."]}, "run_times": ["structure search with the learned potential PET-MAD and D3 (134 atoms): 397 s on 16 vCPUs (AMD EPYC).", "r²SCAN+rVV10 potentials and edges of a bulk crystal in our DFT code (14 atoms): 11 s on 16 vCPUs (AMD EPYC).", "HSE06 band edges of a bulk crystal in our DFT code (14 atoms): 33 s on 16 vCPUs (AMD EPYC).", "r²SCAN+rVV10 relaxation of a slab in our DFT code, 4 runs (36 to 134 atoms): 27 to 4,660 s each on 16 vCPUs (AMD EPYC, Intel Xeon).", "r²SCAN+rVV10 single point of a slab in our DFT code (134 atoms): 994 s on 60 vCPUs (Intel Xeon).", "r²SCAN+rVV10 single point of a slab in our DFT code, 2 runs (36 to 98 atoms): 33 to 829 s each on 16 vCPUs (AMD EPYC, Intel Xeon)."]}